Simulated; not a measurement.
{"material": "I-42d CuGaS₂(110) on F-43m CdTe(110)", "family": "junctions of semiconductors and insulators", "design": {"substrate": "CdTe", "film": "CuGaS2", "fit": 1}, "method": "One abrupt interface between two stoichiometric slabs in vacuum, at 0 K, with the film strained to the substrate. Indices are on the axes of each space group's standard setting. Each crystal was relaxed beforehand in r²SCAN+rVV10 in VASP. The learned potential PET-MAD ranked its faces and endings, and with D3 chose the arrangement, and but for magnetic metals and some other magnets set the film's thinning and inner displacements and each slab's far face, which DFT holds as they are. r²SCAN+rVV10 in our DFT code (PAW, 480 eV, dipole correction) relaxed up to 6 Å on each side of the interface, and the same atoms of each slab alone, for up to three pairs of endings. The values are those of the pair with the highest work of separation less the cost of its two cuts, which is the potential's less what the bare slabs gain in DFT. Band edges are those of the unstrained bulk crystals in HSE06, plus any spin–orbit shift from r²SCAN in VASP, lined up by the atoms' potentials in each slab's middle, and followed to the interface along any field there.", "check_against_measurements": {"summary": "The valence offsets were compared with published measurements on 103 pairs, whatever face was measured, and the conduction offsets on 40, many of them derived from measured gaps. They were 0.91 and 0.93 eV off (root mean square). Half of the valence offsets were within 0.38 eV, but 19 missed by over 1 eV, and the worst by 3.9 eV. Sorted afterwards, those with a face that is said to be made neutral by a partly filled plane, or with a warning of a field, did no better than predicting no change, and those with a gap of over 6 eV were about 1.2 eV off. The work and the dipole are unchecked. About a fifth of the library was added after this comparison: most of its magnets, ordered alloys and semimetals, every crystal of over 24 atoms, and those with Pr, Nd or a noble gas.", "properties": {"valence offset": {"bar": "missed, with a mean error in a change of 0.92 eV, against a bar of 0.35 and 1.76 for predicting no change", "least_change_taken_as_resolved": "0.95 eV"}, "conduction offset": {"bar": "missed, with a mean error in a change of 0.70 eV, against a bar of 0.35 and 1.42 for predicting no change", "least_change_taken_as_resolved": "0.95 eV"}}}, "known_limit": "Our DFT code often warns that a k-mesh, which is shifted off Γ, lacks the crystal's symmetry. For 107 bulk crystals with that warning, the HSE06 gaps were within 0.1 eV of VASP's. Its effect on the slabs is untested.", "warnings": ["Nothing tests how far the two crystals would react in time, or whether this interface could be grown. Other faces, endings or oxygen contents can give very different values."], "substrate": {"formula": "CdTe", "space_group": "F-43m", "lattice_lengths_A": [6.527, 6.527, 6.527], "face": "(110)", "cells_in_the_ending": 1, "outer_planes_before_relaxing": "CdTe, CdTe at 2.3 Å", "on_the_relaxed_bare_face": "each element's outermost atom lies at a depth of 0.0 Å for Te and 0.8 Å for Cd", "hse06_gap_eV": 1.29, "r2scan_rvv10_gap_without_spin_orbit_coupling_eV": 1.17, "spin_orbit_coupling_included": true, "bare_ionisation_energy_eV": 5.45, "bare_electron_affinity_eV": 4.16}, "film": {"formula": "CuGaS2", "space_group": "I-42d", "lattice_lengths_A": [5.306, 5.306, 10.462], "face": "(110)", "cells_in_the_ending": 1, "outer_planes_before_relaxing": "CuGaS₂, CuGaS₂ at 1.9 Å", "on_the_relaxed_bare_face": "each element's outermost atom lies at a depth of 0.0 Å for S, 0.8 Å for Cu and 0.8 Å for Ga", "note": "The lattice lengths are the unstrained crystal's, and the bare levels the strained film's.", "hse06_gap_eV": 2.18, "r2scan_rvv10_gap_without_spin_orbit_coupling_eV": 1.28, "spin_orbit_coupling_included": true, "bare_ionisation_energy_eV": 6.04, "bare_electron_affinity_eV": 3.85}, "fit": "3 cells of CuGaS₂(110) on 4 of CdTe(110), with [1-11] along [001], in 120.5 Å² and 224 atoms; the film is strained by +1.9% and +0.4% in the plane and −1.0% along its normal", "values": {"valence_offset_eV": -0.23, "conduction_offset_eV": 0.66, "work_of_separation_J_per_m2": 0.3, "shortest_distance_across_A": 2.59, "interface_dipole_eV": 0.36, "alignment": "straddling (type I), with the lower conduction edge in CdTe and the higher valence edge in CdTe"}, "standard_errors": {}, "definitions": {"valence_offset_eV": "The film's valence edge less the substrate's.", "conduction_offset_eV": "The film's conduction edge less the substrate's.", "work_of_separation_J_per_m2": "The energy to part the interface into two relaxed slabs, with the film still strained.", "shortest_distance_across_A": "The shortest distance between an atom of the substrate and one of the film.", "interface_dipole_eV": "How far joining raises the film's levels against the substrate's, from where a common vacuum level puts them."}, "search": ["the learned potential PET-MAD, with D3's dispersion, relaxed 32 placings, and has a work of separation of 0.32 J/m² for this one", "CdTe ends, before relaxing and in one cell of its face, in CdTe, CdTe at 2.3 Å", "CuGaS₂ ends, before relaxing and in one cell of its face, in CuGaS₂, CuGaS₂ at 1.9 Å"], "other_endings": [], "bonding": "shortest distance across 2.59 Å (Cu–Te, the film's atom first); contacts within 1.17 times their covalent radii and 0.7 Å of both atoms' shortest: Cu–Te 1.7 per nm² at 2.59–2.73 Å, Ga–Te 1.7 per nm² at 2.62–2.69 Å, S–Cd 3.3 per nm² at 2.63–2.79 Å, Cu–Cd 0.8 per nm² at 2.91 Å", "structure": {"cell_A": [[0.0, 6.527, 0.0], [-18.461, 0.0, 0.0], [0.0, 0.0, 57.6]], "symbols": "Cd Te Cd Te Cd Te Cd Te Cd Te Cd Te Cd Te Cd Te Cd Te Cd Te Cd Te Cd Te Cd Te Cd Te Cd Te Cd Te Cd Te Cd Te Cd Te Cd Te Cd Te Cd Te Cd Te Cd Te Cd Te Cd Te Cd Te Cd Te Cd Te Cd Te Cd Te Cd Te Cd Te Cd Te Cd Te Cd Te Cd Te Cd Te Cd Te Cd Te S Cu Ga S S Cu Ga S S Cu Ga S S Cu Ga S S Cu Ga S S Cu Ga S S Cu Ga S S Cu Ga S S Cu Ga S S Cu Ga S S Cu Ga S S Cu Ga S S Cu Ga S S Cu Ga S S Cu Ga S S Cu Ga S S Cu Ga S S Cu Ga S S Cu Ga S S Cu Ga S S Cu Ga S S Cu Ga S S Cu Ga S S Cu Ga S S Cu Ga S S Cu Ga S S Cu Ga S S Cu Ga S S Cu Ga S S Cu Ga S S Cu Ga S S Cu Ga S S Cu Ga S S Cu Ga S S Cu Ga S S Cu Ga S", "substrate_atoms": 80, "positions_from_the_learned_potential_A": [[-11.54, 3.73, 7.7], [-13.85, 5.04, 6.89], [-13.85, 6.46, 9.31], [-11.54, 1.58, 9.44], [-11.54, 3.26, 11.7], [-13.85, 4.9, 11.7], [-13.85, 6.53, 14.01], [-11.54, 1.63, 14.01], [-11.54, 3.26, 16.32], [-13.85, 4.9, 16.32], [-13.85, 0.0, 18.62], [-11.54, 1.63, 18.62], [-11.54, 3.26, 20.93], [-13.85, 4.9, 20.93], [-13.85, 0.0, 23.24], [-11.54, 1.63, 23.24], [-11.5, 3.22, 25.69], [-13.86, 4.8, 25.44], [-14.52, 6.47, 27.54], [-11.81, 0.97, 27.41], [-6.93, 3.73, 7.7], [-9.23, 5.04, 6.89], [-9.23, 6.46, 9.31], [-6.93, 1.58, 9.44], [-6.92, 3.26, 11.7], [-9.23, 4.9, 11.7], [-9.23, 6.53, 14.01], [-6.92, 1.63, 14.01], [-6.92, 3.26, 16.32], [-9.23, 4.9, 16.32], [-9.23, 0.0, 18.62], [-6.92, 1.63, 18.62], [-6.92, 3.26, 20.93], [-9.23, 4.9, 20.93], [-9.23, 0.0, 23.24], [-6.92, 1.63, 23.24], [-6.92, 3.34, 25.45], [-9.2, 4.95, 25.7], [-8.92, 0.46, 27.74], [-6.42, 1.85, 27.8], [-2.31, 3.73, 7.7], [-4.62, 5.04, 6.89], [-4.62, 6.46, 9.31], [-2.31, 1.58, 9.44], [-2.31, 3.26, 11.7], [-4.62, 4.9, 11.7], [-4.62, 6.53, 14.01], [-2.31, 1.63, 14.01], [-2.31, 3.26, 16.32], [-4.62, 4.9, 16.32], [-4.62, 0.0, 18.62], [-2.31, 1.63, 18.62], [-2.31, 3.26, 20.93], [-4.62, 4.9, 20.93], [-4.62, 0.0, 23.24], [-2.31, 1.63, 23.24], [-2.42, 3.31, 25.52], [-4.67, 4.94, 25.55], [-4.44, 5.94, 28.19], [-2.43, 1.27, 27.47], [-16.16, 3.73, 7.7], [-0.0, 5.04, 6.89], [-0.0, 6.46, 9.31], [-16.16, 1.58, 9.44], [-16.15, 3.26, 11.7], [0.0, 4.9, 11.7], [-18.46, 6.53, 14.01], [-16.15, 1.63, 14.01], [-16.15, 3.26, 16.32], [-18.46, 4.9, 16.32], [0.0, 0.0, 18.62], [-16.15, 1.63, 18.62], [-16.15, 3.26, 20.93], [0.0, 4.9, 20.93], [0.0, 0.0, 23.24], [-16.15, 1.63, 23.24], [-16.22, 3.35, 25.38], [-0.03, 4.93, 25.59], [-18.22, 0.63, 27.35], [-16.02, 2.2, 27.9], [-3.37, 0.29, 50.39], [-5.56, 0.6, 49.88], [-8.45, 2.73, 49.87], [-6.47, 2.43, 50.71], [-6.52, 5.64, 48.53], [-5.9, 3.37, 48.72], [-8.81, 5.76, 48.55], [-3.52, 3.53, 48.56], [-6.51, 2.41, 46.7], [-8.81, 2.46, 46.72], [-5.72, 0.24, 46.7], [-3.43, 0.27, 46.68], [-3.43, 3.52, 44.85], [-8.81, 5.71, 44.84], [-5.74, 3.53, 44.84], [-6.51, 5.7, 44.84], [-3.43, 0.26, 42.99], [-5.73, 0.27, 42.98], [-8.81, 2.44, 42.98], [-6.51, 2.43, 42.98], [-6.51, 5.7, 41.13], [-5.73, 3.53, 41.12], [-8.81, 5.7, 41.13], [-3.43, 3.52, 41.12], [-6.51, 2.43, 39.28], [-8.81, 2.45, 39.27], [-5.74, 0.26, 39.27], [-3.43, 0.26, 39.27], [-3.43, 3.52, 37.42], [-8.81, 5.71, 37.41], [-5.74, 3.53, 37.42], [-6.51, 5.7, 37.41], [-3.43, 0.26, 35.56], [-5.73, 0.27, 35.56], [-8.81, 2.44, 35.56], [-6.51, 2.43, 35.55], [-6.5, 5.66, 33.71], [-5.71, 3.51, 33.7], [-8.81, 5.71, 33.72], [-3.42, 3.55, 33.68], [-6.47, 2.34, 31.89], [-8.73, 2.45, 32.0], [-5.74, 0.17, 31.81], [-3.44, 0.36, 31.73], [-3.58, 3.85, 29.79], [-8.7, 6.01, 30.48], [-5.77, 3.32, 29.95], [-6.57, 5.52, 29.98], [-15.68, 2.46, 50.39], [-17.86, 2.78, 49.88], [-2.29, 4.91, 49.87], [-0.32, 4.61, 50.71], [-0.36, 1.28, 48.53], [-18.21, 5.54, 48.72], [-2.66, 1.41, 48.55], [-15.82, 5.7, 48.56], [-0.36, 4.59, 46.7], [-2.66, 4.63, 46.72], [-18.03, 2.42, 46.7], [-15.73, 2.44, 46.68], [-15.74, 5.7, 44.85], [-2.65, 1.36, 44.84], [-18.04, 5.7, 44.84], [-0.35, 1.34, 44.84], [-15.74, 2.43, 42.99], [-18.04, 2.45, 42.98], [-2.66, 4.61, 42.98], [-0.36, 4.61, 42.98], [-0.36, 1.34, 41.13], [-18.04, 5.71, 41.12], [-2.66, 1.35, 41.13], [-15.74, 5.7, 41.12], [-0.36, 4.61, 39.28], [-2.65, 4.62, 39.27], [-18.04, 2.44, 39.27], [-15.74, 2.43, 39.27], [-15.74, 5.7, 37.42], [-2.65, 1.36, 37.41], [-18.04, 5.7, 37.42], [-0.35, 1.34, 37.41], [-15.74, 2.43, 35.56], [-18.04, 2.45, 35.56], [-2.66, 4.61, 35.56], [-0.36, 4.61, 35.55], [-0.38, 1.31, 33.79], [-18.02, 5.69, 33.64], [-2.69, 1.36, 33.68], [-15.72, 5.66, 33.69], [-0.47, 4.53, 31.86], [-2.83, 4.64, 31.76], [-18.01, 2.45, 31.98], [-15.73, 2.35, 31.91], [-15.67, 5.5, 29.83], [-2.69, 1.71, 30.0], [-17.63, 5.95, 30.71], [-0.33, 1.27, 30.24], [-9.53, 4.64, 50.39], [-11.71, 4.95, 49.88], [-14.6, 0.56, 49.87], [-12.62, 0.26, 50.71], [-12.67, 3.46, 48.53], [-12.06, 1.19, 48.72], [-14.97, 3.58, 48.55], [-9.67, 1.35, 48.56], [-12.66, 0.24, 46.7], [-14.96, 0.28, 46.72], [-11.88, 4.59, 46.7], [-9.58, 4.62, 46.68], [-9.59, 1.34, 44.85], [-14.96, 3.53, 44.84], [-11.89, 1.35, 44.84], [-12.66, 3.52, 44.84], [-9.59, 4.61, 42.99], [-11.88, 4.62, 42.98], [-14.97, 0.26, 42.98], [-12.66, 0.26, 42.98], [-12.66, 3.52, 41.13], [-11.88, 1.36, 41.12], [-14.97, 3.53, 41.13], [-9.59, 1.34, 41.12], [-12.66, 0.26, 39.28], [-14.96, 0.27, 39.27], [-11.89, 4.61, 39.27], [-9.59, 4.61, 39.27], [-9.59, 1.34, 37.42], [-14.96, 3.53, 37.41], [-11.89, 1.35, 37.42], [-12.66, 3.52, 37.41], [-9.59, 4.61, 35.56], [-11.88, 4.62, 35.56], [-14.97, 0.26, 35.56], [-12.66, 0.26, 35.55], [-12.64, 3.55, 33.68], [-11.95, 1.35, 33.63], [-14.91, 3.5, 33.72], [-9.63, 1.32, 33.75], [-12.7, 0.35, 31.7], [-15.05, 0.15, 31.7], [-11.95, 4.7, 31.78], [-9.62, 4.56, 31.9], [-9.47, 1.5, 30.1], [-14.89, 3.41, 30.11], [-11.71, 1.58, 29.94], [-12.65, 3.66, 29.91]], "relaxed_positions_A": [[-11.54, 3.73, 7.7], [-13.85, 5.04, 6.89], [-13.85, 6.46, 9.31], [-11.54, 1.58, 9.44], [-11.54, 3.26, 11.7], [-13.85, 4.9, 11.7], [-13.85, 6.53, 14.01], [-11.54, 1.63, 14.01], [-11.54, 3.26, 16.32], [-13.85, 4.9, 16.32], [-13.85, 0.0, 18.62], [-11.54, 1.63, 18.62], [-11.54, 3.26, 20.93], [-13.85, 4.9, 20.93], [-13.85, 0.0, 23.24], [-11.54, 1.63, 23.24], [-11.51, 3.22, 25.69], [-13.86, 4.79, 25.42], [-14.53, 6.46, 27.53], [-11.82, 0.96, 27.41], [-6.93, 3.73, 7.7], [-9.23, 5.04, 6.89], [-9.23, 6.46, 9.31], [-6.93, 1.58, 9.44], [-6.92, 3.26, 11.7], [-9.23, 4.9, 11.7], [-9.23, 6.53, 14.01], [-6.92, 1.63, 14.01], [-6.92, 3.26, 16.32], [-9.23, 4.9, 16.32], [-9.23, 0.0, 18.62], [-6.92, 1.63, 18.62], [-6.92, 3.26, 20.93], [-9.23, 4.9, 20.93], [-9.23, 0.0, 23.24], [-6.92, 1.63, 23.24], [-6.91, 3.34, 25.46], [-9.2, 4.94, 25.69], [-8.91, 0.47, 27.73], [-6.41, 1.85, 27.81], [-2.31, 3.73, 7.7], [-4.62, 5.04, 6.89], [-4.62, 6.46, 9.31], [-2.31, 1.58, 9.44], [-2.31, 3.26, 11.7], [-4.62, 4.9, 11.7], [-4.62, 6.53, 14.01], [-2.31, 1.63, 14.01], [-2.31, 3.26, 16.32], [-4.62, 4.9, 16.32], [-4.62, 0.0, 18.62], [-2.31, 1.63, 18.62], [-2.31, 3.26, 20.93], [-4.62, 4.9, 20.93], [-4.62, 0.0, 23.24], [-2.31, 1.63, 23.24], [-2.43, 3.33, 25.52], [-4.68, 4.97, 25.56], [-4.42, 5.92, 28.26], [-2.44, 1.25, 27.41], [-16.16, 3.73, 7.7], [-0.0, 5.04, 6.89], [-0.0, 6.46, 9.31], [-16.16, 1.58, 9.44], [-16.15, 3.26, 11.7], [0.0, 4.9, 11.7], [-18.46, 6.53, 14.01], [-16.15, 1.63, 14.01], [-16.15, 3.26, 16.32], [-18.46, 4.9, 16.32], [0.0, 0.0, 18.62], [-16.15, 1.63, 18.62], [-16.15, 3.26, 20.93], [0.0, 4.9, 20.93], [0.0, 0.0, 23.24], [-16.15, 1.63, 23.24], [-16.23, 3.35, 25.39], [-0.03, 4.94, 25.59], [-18.22, 0.66, 27.37], [-16.0, 2.21, 27.91], [-3.37, 0.28, 50.39], [-5.55, 0.6, 49.89], [-8.44, 2.73, 49.87], [-6.47, 2.43, 50.71], [-6.51, 5.63, 48.54], [-5.9, 3.36, 48.72], [-8.81, 5.75, 48.55], [-3.51, 3.52, 48.56], [-6.51, 2.41, 46.71], [-8.81, 2.46, 46.73], [-5.72, 0.24, 46.7], [-3.42, 0.27, 46.69], [-3.43, 3.52, 44.85], [-8.8, 5.7, 44.84], [-5.73, 3.52, 44.84], [-6.51, 5.69, 44.84], [-3.43, 0.25, 42.99], [-5.73, 0.27, 42.99], [-8.81, 2.43, 42.99], [-6.51, 2.43, 42.98], [-6.51, 5.69, 41.14], [-5.73, 3.53, 41.13], [-8.81, 5.7, 41.13], [-3.43, 3.52, 41.13], [-6.51, 2.43, 39.28], [-8.81, 2.44, 39.27], [-5.73, 0.26, 39.28], [-3.43, 0.25, 39.27], [-3.43, 3.52, 37.42], [-8.8, 5.7, 37.42], [-5.73, 3.52, 37.42], [-6.51, 5.69, 37.41], [-3.43, 0.25, 35.57], [-5.73, 0.27, 35.56], [-8.81, 2.43, 35.56], [-6.51, 2.43, 35.56], [-6.5, 5.66, 33.72], [-5.7, 3.51, 33.71], [-8.81, 5.7, 33.72], [-3.41, 3.55, 33.68], [-6.47, 2.34, 31.9], [-8.74, 2.44, 31.97], [-5.74, 0.17, 31.83], [-3.44, 0.35, 31.74], [-3.57, 3.84, 29.81], [-8.71, 6.03, 30.47], [-5.77, 3.31, 29.97], [-6.57, 5.52, 29.99], [-15.68, 2.46, 50.39], [-17.86, 2.77, 49.89], [-2.29, 4.9, 49.87], [-0.32, 4.6, 50.71], [-0.36, 1.28, 48.54], [-18.21, 5.54, 48.72], [-2.66, 1.4, 48.55], [-15.82, 5.7, 48.56], [-0.35, 4.58, 46.71], [-2.66, 4.63, 46.73], [-18.03, 2.41, 46.7], [-15.73, 2.44, 46.69], [-15.74, 5.69, 44.85], [-2.65, 1.35, 44.84], [-18.04, 5.7, 44.84], [-0.35, 1.34, 44.84], [-15.74, 2.43, 42.99], [-18.04, 2.44, 42.99], [-2.66, 4.61, 42.99], [-0.35, 4.61, 42.98], [-0.35, 1.34, 41.14], [-18.04, 5.7, 41.13], [-2.66, 1.35, 41.13], [-15.74, 5.69, 41.13], [-0.35, 4.6, 39.28], [-2.65, 4.62, 39.27], [-18.04, 2.43, 39.28], [-15.74, 2.43, 39.27], [-15.74, 5.69, 37.42], [-2.65, 1.35, 37.42], [-18.04, 5.7, 37.42], [-0.35, 1.34, 37.41], [-15.74, 2.43, 35.57], [-18.04, 2.44, 35.56], [-2.66, 4.61, 35.56], [-0.35, 4.61, 35.56], [-0.38, 1.31, 33.77], [-18.04, 5.69, 33.66], [-2.68, 1.36, 33.68], [-15.72, 5.66, 33.69], [-0.46, 4.54, 31.87], [-2.82, 4.65, 31.77], [-18.01, 2.45, 31.96], [-15.73, 2.34, 31.91], [-15.66, 5.49, 29.82], [-2.72, 1.65, 29.96], [-17.61, 5.96, 30.73], [-0.35, 1.24, 30.23], [-9.53, 4.64, 50.39], [-11.71, 4.95, 49.89], [-14.6, 0.55, 49.87], [-12.62, 0.25, 50.71], [-12.67, 3.46, 48.54], [-12.06, 1.19, 48.72], [-14.96, 3.58, 48.55], [-9.67, 1.35, 48.56], [-12.66, 0.23, 46.71], [-14.96, 0.28, 46.73], [-11.88, 4.59, 46.7], [-9.58, 4.62, 46.69], [-9.59, 1.34, 44.85], [-14.96, 3.53, 44.84], [-11.89, 1.35, 44.84], [-12.66, 3.52, 44.84], [-9.58, 4.6, 42.99], [-11.88, 4.62, 42.99], [-14.96, 0.26, 42.99], [-12.66, 0.25, 42.98], [-12.66, 3.52, 41.14], [-11.88, 1.35, 41.13], [-14.96, 3.52, 41.13], [-9.58, 1.34, 41.13], [-12.66, 0.25, 39.28], [-14.96, 0.27, 39.27], [-11.89, 4.61, 39.28], [-9.59, 4.61, 39.27], [-9.59, 1.34, 37.42], [-14.96, 3.53, 37.42], [-11.89, 1.35, 37.42], [-12.66, 3.52, 37.41], [-9.58, 4.6, 35.57], [-11.88, 4.62, 35.56], [-14.96, 0.26, 35.56], [-12.66, 0.25, 35.56], [-12.64, 3.55, 33.68], [-11.94, 1.35, 33.64], [-14.92, 3.5, 33.72], [-9.62, 1.32, 33.74], [-12.71, 0.33, 31.72], [-15.05, 0.14, 31.68], [-11.95, 4.69, 31.79], [-9.62, 4.57, 31.89], [-9.49, 1.5, 30.07], [-14.89, 3.4, 30.11], [-11.74, 1.56, 29.96], [-12.64, 3.65, 29.91]], "largest_force_eV_per_A": 0.041}, "run_times": ["structure search with the learned potential PET-MAD and D3 (224 atoms): 382 s on 16 vCPUs (AMD EPYC).", "r²SCAN+rVV10 potentials and edges of a bulk crystal in our DFT code, 2 runs (2 to 8 atoms): 4 to 7 s each on 16 vCPUs (AMD EPYC).", "HSE06 band edges of a bulk crystal in our DFT code, 2 runs (2 to 8 atoms): 9 to 11 s each on 16 vCPUs (AMD EPYC).", "r²SCAN+rVV10 relaxation of a slab in our DFT code (224 atoms): 558 s on 60 vCPUs (AMD EPYC).", "r²SCAN+rVV10 single point of a slab in our DFT code (224 atoms): 406 s on 60 vCPUs (AMD EPYC).", "r²SCAN+rVV10 relaxation of a slab in our DFT code, 2 runs (80 to 144 atoms): 111 to 294 s each on 16 vCPUs (AMD EPYC).", "r²SCAN+rVV10 single point of a slab in our DFT code, 2 runs (80 to 144 atoms): 147 to 297 s each on 16 vCPUs (AMD EPYC, Intel Xeon)."]}